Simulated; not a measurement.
{"material": "Immm K₂PtS₂(001) on P-3m1 GeSb₄Te₇(0001)", "family": "junctions of semiconductors and insulators", "design": {"substrate": "GeSb4Te7", "film": "K2PtS2", "fit": 1}, "method": "Our DFT code. r²SCAN+rVV10 with PAW at 480 eV and a dipole correction, on two stoichiometric slabs that meet at one interface, in vacuum. A metal's slab is about 12 Å thick, and another's about 18 to 22 Å, or less in the densest crystals. The learned potential PET-MAD, with D3, thins the strained film, relaxes each slab's far face, and searches the placings of a few stored endings. It moves a magnetic metal, and some other magnets, only as a whole, and those thin as a usual metal does. For up to three pairs of endings, DFT then relaxes up to 6 Å on each side of the interface, with the rest of the film rigid, and the same atoms of each slab alone. The values are those of the pair with the highest work of separation less the cost of its two cuts, which is the potential's less what the bare slabs gain in DFT. Band edges are the unstrained bulk crystals' in HSE06, plus spin–orbit shifts from r²SCAN in VASP where an element is as heavy as Cu (in a magnet, only with Se, Br, Te or I). They are lined up by the atoms' potentials in each slab's middle, and followed to the interface along any field there. Where a metal's carriers enter r²SCAN's own bands, they are read just behind the relaxed atoms. The crystals were relaxed once beforehand in VASP's r²SCAN+rVV10, and PET-MAD ranked their faces.", "check_against_measurements": {"summary": "The valence offsets were compared with published measurements on 103 pairs, whatever face was measured, and the conduction offsets on 40, many of them derived from measured gaps. They were 0.91 and 0.93 eV off (root mean square). Half of the valence offsets were within 0.38 eV, but 19 missed by over 1 eV, and the worst by 3.9 eV. Sorted afterwards, those with a face that is said to be made neutral by a partly filled plane, or with a warning of a field, did no better than predicting no change, and those with a gap of over 6 eV were about 1.2 eV off. The work and the dipole are unchecked. About a fifth of the library was added after this comparison: most of its magnets, ordered alloys and semimetals, every crystal of over 24 atoms, and those with Pr, Nd or a noble gas.", "properties": {"valence offset": {"bar": "missed, with a mean error in a change of 0.92 eV, against a bar of 0.35 and 1.76 for predicting no change", "least_change_taken_as_resolved": "0.95 eV"}, "conduction offset": {"bar": "missed, with a mean error in a change of 0.70 eV, against a bar of 0.35 and 1.42 for predicting no change", "least_change_taken_as_resolved": "0.95 eV"}}}, "known_limit": "Our DFT code often warns that a k-mesh, which is shifted off Γ, lacks the crystal's symmetry. For 107 bulk crystals with that warning, the HSE06 gaps were within 0.1 eV of VASP's. Its effect on the slabs is untested.", "no_result": "The band edges of bulk GeSb₄Te₇ couldn't be calculated, so no DFT was run on the interface. The electrons did not reach self-consistency.", "run_times": ["r²SCAN+rVV10 potentials and edges of a bulk crystal in our DFT code, 2 runs (5 to 12 atoms): 10 to 17 s each on 16 vCPUs (AMD EPYC, Intel Xeon).", "HSE06 band edges of a bulk crystal in our DFT code, 2 runs (5 to 12 atoms): 16 to 36 s each on 16 vCPUs (AMD EPYC, Intel Xeon).", "structure search with the learned potential PET-MAD and D3 (270 atoms): 300 s on 16 vCPUs (Intel Xeon)."]}